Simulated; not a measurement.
{"formula": "LaAgIn6", "space_group": "P4/mmm", "property": "orbital make-up of the electronic states", "method": {"name": "r²SCAN, with Löwdin's projections of the states", "program": "our DFT code", "known_error": "In our tests on 61 crystals, our DFT code and VASP agreed within 0.05 eV on a centre and 1 point on a share nine times in ten, but another choice of orbitals often changes a share by 10 to 60% of itself, and typically moves a centre by 0.1 eV, or by 0.3 for an early metal's d and 0.7 for a metal's p."}, "notes": ["Our DFT code projects the states on free atoms' orbitals, made orthogonal by Löwdin's method, and our own script averages over energy, so counts and shares are approximate.", "A shell's centre is the mean energy of the middle 80% of its filled states, over all its element's atoms, and its marks are the means around their 10% and 90% points. Its count includes its share of the bonds, so a formally empty shell has one too.", "Energies are from the Fermi level, and states are counted down to −12 eV, or −17 for La 5d, In 5s and In 5p. A shell may have gaps between its marks, so its centre is a mean and needn't be a level. Weight in a distant band can pull a mark far out, and the centre too.", "Densities of states are of both spins, and are converged to about 5%, except beside narrow peaks and in dips. Those at the Fermi level are averaged over about 0.1 eV, so beside a steep edge they take in its tail.", "The rest of the states lies in shells that aren't named, such as most elements' outer s, or in no orbital, as between the atoms. Most metals' empty p shells aren't projected on, so their neighbours' counts and shares take in part of that weight.", "The d shell of La is wide enough to take in part of the neighbours' states, so its weight in the filled states and at the Fermi level can be too high.", "The f shell of La is empty in the free atom, so its count is mixed in from other states, and its weight in the filled states and at the Fermi level depends much on the projection.", "These states are calculated without spin–orbit coupling, which would split In 5p."], "values": {"filled_shells": {"La 5d": {"electrons_per_atom": 1.9, "centre_eV": -2.11, "lower_mark_eV": -6.2, "upper_mark_eV": -0.4}, "La 4f": {"electrons_per_atom": 0.2, "centre_eV": -1.01, "lower_mark_eV": -3.5, "upper_mark_eV": -0.1}, "Ag 4d": {"electrons_per_atom": 9.7, "centre_eV": -5.61, "lower_mark_eV": -6.3, "upper_mark_eV": -4.7}, "In 5s": {"electrons_per_atom": 1.1, "centre_eV": -6.07, "lower_mark_eV": -8.9, "upper_mark_eV": -2.0}, "In 5p": {"electrons_per_atom": 2.1, "centre_eV": -3.31, "lower_mark_eV": -7.5, "upper_mark_eV": -0.9}}, "states_at_the_fermi_level_per_eV_per_atom": 0.28, "mean_states_per_eV_per_atom_in_ranges_from_the_fermi_level": {"−1.5 to 0 eV": 0.37, "−0.3 to 0 eV": 0.31, "0 to 0.3 eV": 0.25, "0 to 1.5 eV": 1.53}, "shares_at_the_fermi_level_percent": {"In 5p": 48, "La 5d": 19, "In 5s": 18, "La 4f": 10, "Ag 4d": 1, "the rest": 5}, "states_at_the_fermi_level_per_eV_per_atom_of_its_element": {"La 5d": 0.42, "La 4f": 0.21, "Ag 4d": 0.021, "In 5s": 0.068, "In 5p": 0.18}}, "structure": {"cell": {"a": 4.947, "c": 8.615}, "sites": [["La", "1a", 0, 0, 0], ["Ag", "1b", 0, 0, 0.5], ["In", "2h", 0.5, 0.5, 0.1558], ["In", "4i", 0, 0.5, 0.3279]], "relaxed_in": "r²SCAN", "starting_structure": "a guess, made by putting other elements into a known structure and scaling its cell"}, "ground_state": {"method": "r²SCAN", "program": "our DFT code", "energy_above_hull_meV_per_atom": 43, "magnetic_order": "none"}, "notes_on_the_results": {"notes": ["Within 1.5 eV of the Fermi level the density of states, per eV and atom and averaged over about 0.1 eV, is highest (5.04) at +1.15 eV. It stays above half of that from +1.02 to +1.33 eV. Within 1.5 eV of the Fermi level it is lowest (0.21) at +0.05 eV."]}, "run_times": {"this_property": ["Our DFT code, r²SCAN single point with density of states (8 atoms, 196 k-points, 1,352-point k-mesh for the density of states): 16 s on 16 vCPUs (AMD EPYC)."]}}